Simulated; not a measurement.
{"material": "amorphous Mg₃₈Si₃₄Al₁₄La₁₄ oxide", "family": "silicate, aluminate and oxynitride glasses", "design": {"Al": 14, "Mg": 38, "Sr": 0, "La": 14, "Y": 0, "Sc": 0, "Ta": 0, "Ti": 0, "nitrogen": 0}, "nominal_atomic_percent": {"Mg": 15.32, "Si": 13.71, "Al": 5.64, "La": 5.64, "O": 59.68}, "method": "One small cell of this glass, which a learned potential quenched from the melt. r²SCAN in the DFT code relaxed the atoms without spin, in a cell whose volume the potential had set, and HSE06 was run on the result. A gap lies between a cell's highest filled and lowest empty levels at Γ, so tail and defect states count. The formation energy is from the elements' crystals and O₂ and N₂ molecules, with no correction. The quench is many orders of magnitude faster than any real melt's, and the glass has no hydrogen or pores, so a deposited film may be denser or lighter. This composition may crystallise or unmix when it is really melted.", "check_against_measurements": "None of these values has been checked against measurements.", "atoms_in_the_cell": {"Al": 5, "La": 5, "Mg": 12, "O": 49, "Si": 11}, "shows_crystalline_order": false, "formation_energy_ev_per_atom": -3.096, "r2scan_gap_ev": 4.065, "hse06_gap_ev": 5.112, "relaxation": {"converged": true, "steps": 7, "energy_change_ev": -0.078, "largest_force_left_ev_per_angstrom": 0.063}, "structure_from_the_learned_potential": {"cubic_cell_side_angstrom": 10.212, "positions_angstrom": {"Al": [[6.331, 6.572, 4.627], [5.777, 4.002, 9.473], [6.948, 9.355, 3.295], [8.543, 5.408, 9.511], [0.096, 1.012, 6.244]], "La": [[9.576, 1.841, 2.241], [4.229, 9.929, 5.996], [6.168, 1.363, 1.216], [9.013, 4.369, 6.217], [8.241, 8.275, 7.013]], "Mg": [[8.399, 8.605, 0.229], [8.31, 6.758, 2.466], [2.826, 7.467, 0.222], [3.732, 8.712, 3.13], [0.585, 6.776, 8.488], [3.437, 1.65, 9.65], [5.332, 3.437, 4.997], [8.19, 1.055, 8.68], [3.996, 4.668, 1.989], [3.486, 6.379, 4.862], [0.192, 2.775, 9.054], [5.829, 5.925, 7.325]], "O": [[2.231, 8.084, 2.039], [4.188, 2.318, 6.184], [0.165, 9.467, 6.287], [0.585, 9.967, 1.391], [3.445, 0.369, 3.836], [4.529, 2.878, 3.206], [5.093, 5.37, 5.44], [7.035, 7.387, 1.039], [5.786, 8.095, 7.622], [4.728, 8.206, 10.039], [2.033, 3.88, 5.616], [3.155, 3.905, 0.31], [9.74, 7.662, 1.573], [0.423, 8.523, 3.89], [7.54, 0.411, 6.846], [2.268, 6.01, 9.147], [8.825, 7.109, 9.016], [2.469, 8.083, 5.481], [4.437, 6.654, 1.74], [9.577, 2.146, 7.374], [4.563, 4.933, 8.55], [0.171, 6.966, 6.32], [6.525, 0.406, 4.494], [3.702, 1.217, 1.385], [9.915, 4.727, 8.606], [7.514, 2.92, 2.502], [2.49, 3.347, 8.104], [0.009, 4.084, 4.008], [8.874, 2.153, 0.06], [6.957, 5.41, 3.271], [7.539, 7.867, 3.969], [5.484, 9.1, 2.193], [1.936, 2.518, 3.177], [7.947, 0.004, 2.121], [7.101, 4.829, 8.664], [6.768, 9.795, 9.501], [9.462, 9.819, 9.238], [2.602, 5.14, 3.458], [4.279, 10.188, 8.374], [1.817, 1.362, 6.343], [5.871, 4.311, 1.032], [5.473, 2.3, 9.457], [1.483, 8.538, 9.454], [4.914, 7.793, 4.513], [7.144, 2.839, 5.601], [7.424, 6.233, 6.095], [1.461, 1.153, 9.538], [9.141, 1.269, 4.865], [8.417, 5.079, 1.094]], "Si": [[3.403, 1.714, 2.904], [2.686, 2.707, 6.562], [5.499, 7.728, 1.229], [0.758, 9.934, 9.868], [0.851, 8.213, 5.468], [7.577, 1.276, 5.45], [1.618, 3.966, 4.003], [5.42, 9.137, 8.842], [0.694, 8.513, 2.258], [7.201, 4.413, 1.987], [3.047, 4.616, 9.094]]}}, "structure_relaxed_by_dft": {"cubic_cell_side_angstrom": 10.212, "positions_angstrom": {"Al": [[6.329, 6.571, 4.622], [5.786, 3.977, 9.467], [6.97, 9.339, 3.28], [8.542, 5.412, 9.516], [0.092, 1.023, 6.238]], "La": [[9.579, 1.791, 2.222], [4.193, 9.935, 6.015], [6.13, 1.372, 1.235], [9.022, 4.368, 6.213], [8.247, 8.274, 7.047]], "Mg": [[8.385, 8.657, 0.274], [8.304, 6.744, 2.435], [2.831, 7.465, 0.246], [3.733, 8.743, 3.144], [0.598, 6.768, 8.487], [3.415, 1.666, 9.67], [5.328, 3.427, 5.017], [8.214, 1.069, 8.686], [3.995, 4.646, 1.969], [3.487, 6.375, 4.845], [0.218, 2.785, 9.045], [5.828, 5.908, 7.324]], "O": [[2.241, 8.074, 2.07], [4.187, 2.333, 6.218], [0.176, 9.478, 6.299], [0.608, 9.96, 1.397], [3.451, 0.398, 3.852], [4.515, 2.894, 3.227], [5.09, 5.364, 5.446], [7.025, 7.384, 1.008], [5.759, 8.109, 7.61], [4.713, 8.241, 10.039], [2.069, 3.919, 5.607], [3.129, 3.858, 0.307], [9.755, 7.649, 1.578], [0.407, 8.545, 3.893], [7.569, 0.416, 6.844], [2.273, 6.001, 9.153], [8.841, 7.111, 9.026], [2.461, 8.081, 5.468], [4.422, 6.617, 1.664], [9.596, 2.165, 7.377], [4.558, 4.911, 8.559], [0.163, 6.979, 6.313], [6.554, 0.397, 4.473], [3.676, 1.24, 1.403], [9.914, 4.733, 8.599], [7.526, 2.901, 2.517], [2.45, 3.353, 8.102], [0.021, 4.143, 4.041], [8.904, 2.166, 0.059], [6.943, 5.402, 3.251], [7.538, 7.844, 3.956], [5.478, 9.075, 2.199], [1.92, 2.539, 3.184], [7.959, 10.154, 2.06], [7.106, 4.814, 8.666], [6.773, 9.798, 9.487], [9.474, 9.822, 9.251], [2.609, 5.146, 3.437], [4.285, 10.206, 8.366], [1.818, 1.386, 6.32], [5.874, 4.252, 1.035], [5.453, 2.285, 9.464], [1.506, 8.547, 9.465], [4.903, 7.784, 4.515], [7.14, 2.822, 5.601], [7.418, 6.237, 6.102], [1.458, 1.154, 9.543], [9.146, 1.263, 4.852], [8.403, 5.063, 1.094]], "Si": [[3.389, 1.738, 2.919], [2.677, 2.736, 6.555], [5.492, 7.725, 1.208], [0.768, 9.931, 9.869], [0.843, 8.229, 5.468], [7.586, 1.264, 5.443], [1.621, 3.994, 4.001], [5.419, 9.152, 8.837], [0.703, 8.508, 2.267], [7.199, 4.385, 1.991], [3.043, 4.597, 9.099]]}}, "run_times": ["a learned potential's quench at 7 K/ps in LAMMPS, 4 melts to a run, 4 runs (399 to 404 atoms): 2,937 to 3,456 s each on 4 vCPUs (AMD EPYC).", "a learned potential's quench of 6 small cells in LAMMPS (82 atoms): 205 s on 4 vCPUs (AMD EPYC).", "r²SCAN relaxation, 6 runs (77 to 82 atoms): 44 to 59 s each on 16 vCPUs (Intel Xeon).", "r²SCAN single point, 6 runs (77 to 82 atoms): 8 to 14 s each on 16 vCPUs (Intel Xeon).", "HSE06 single point, 6 runs (77 to 82 atoms): 23 to 39 s each on 16 vCPUs (Intel Xeon)."]}